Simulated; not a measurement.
{"formula": "Ba5As9", "space_group": "Fdd2", "property": "Bader charges", "method": {"name": "r²SCAN+rVV10, with Bader's analysis of the density", "program": "our DFT code", "known_error": "In our tests on over 100 crystals, our DFT code's and VASP's mean charges of an element differed by 0.01 e in the median, and by about 0.3 e at most, in perchlorates, where our DFT code's match a calculation with all the electrons."}, "notes": ["Sites are numbered by element in the order of the structure's list, and are given only where an element's atoms differ by 0.05 e or more.", "A Bader charge is not an oxidation state: in a salt it's usually smaller, and in an alloy it also counts how the atoms share the space.", "Our own script averages the atoms' charges, and gives any maximum of the density on a bond between two like atoms of a non-metal or metalloid to those atoms.", "Electrons between the atoms, as in an electride, count as an atom's unless the density has a maximum there."], "structure": {"cell": {"a": 16.447, "b": 19.548, "c": 10.535}, "sites": [["Ba", "8a", 0, 0, 0], ["Ba", "16b", 0.0152, 0.1078, 0.3683], ["Ba", "16b", 0.0152, 0.1874, 0.775], ["As", "8a", 0, 0, 0.6101], ["As", "16b", 0.043, 0.3301, 0.5999], ["As", "16b", 0.1025, 0.1721, 0.0658], ["As", "16b", 0.1092, 0.237, 0.4913], ["As", "16b", 0.117, 0.0353, 0.7356]], "relaxed_in": "r²SCAN+rVV10", "starting_structure": "a guess, made by putting other elements into another crystal's structure, and relaxing or resizing it with learned potentials"}, "values": {"mean_charges_e": {"Ba": 1.33, "As": -0.74}, "charges_of_unlike_sites_e": {"As1": -0.62, "As2": -0.67, "As3": -0.58, "As4": -1.11, "As5": -0.65}, "mean_basin_volumes_Å3": {"Ba": 28.3, "As": 31.3}}, "ground_state": {"method": "r²SCAN+rVV10", "program": "our DFT code", "energy_above_hull_meV_per_atom": 15, "magnetic_order": "none"}, "run_times": {"this_property": ["Our DFT code, r²SCAN+rVV10 single point with Bader charges (28 atoms, 5×5×5 k-mesh): 80 s on 16 vCPUs (AMD EPYC)."]}}